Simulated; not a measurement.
{"reaction": "SiH2I2 + SiF4 → SiHFI2 + SiHF3", "what": "Exchange of ligands in the gas: H on Si changes places with F on the Si of SiF4.", "about": "One reaction of two uncharged molecules in the gas. The first is a precursor for atomic layer or chemical vapour deposition, a fragment of one or the product of its earlier exchanges, and the other a co-reactant, etchant, by-product or radical that it may meet. Such reactions run where doses overlap, and are only analogues of those on a surface. The reaction was listed by rule, so the same pair may react faster in another way, and its molecules may never have been made. Each is taken as a monomer, though some, such as BH3 and many of Al's, dimerise. Formulas show which atoms are joined, and no multiple bonds.", "method": {"program": "PySCF 2.15.1, in Gaussian basis sets with density fitting. Elements beyond Kr have scalar-relativistic core potentials, and lighter ones no relativity.", "search": "The learned potential OrbMol-v2 searched each molecule's shapes, conformers and spins. It sought the path from random guesses with the bonds half made, and by drawing the free molecules together, and followed each saddle down on both sides. Isomers of one complex are taken to interconvert freely.", "structures": "The lowest few forms of each molecule and the lowest path's saddles were relaxed in ωB97X-D3(BJ), in def2-TZVP with def2-SVP on C and H. So were that path's intermediates, and the reactants' complex and the deepest one where the potential binds them by over 34 kJ/mol, in one whole spin. That functional also gave the harmonic vibrations (by finite differences), the dipoles, the Mayer bond orders and the Hirshfeld charges, whose free atoms are spherical, spin-restricted Hartree–Fock ones.", "energies": "Single points on those structures in def2-TZVPD, with no counterpoise correction. ωB97M-V is the main method, and each molecule has the spin that is lowest in it. Open shells are unrestricted, and so is a singlet saddle, pair's complex or molecule with a partly filled d shell, where ωB97X-D3(BJ) finds that lower. Those states were tested for stability only in that functional, from which the others start. The d⁰ molecules of Cr, Ru and Os were tested too, unless a doubt says otherwise, but are taken as open shells only where all four functionals prefer that by 8 kJ/mol or more, since exact exchange favours it. Other singlet molecules are restricted and untested. r²SCAN has no exact exchange, and usually puts barriers too low. Spin–orbit coupling is left out, but for the levels of free O, OH and halogen atoms, which are from separate first-order PBE0 runs in our DFT code.", "CCSD(T)": "On restricted Hartree–Fock orbitals with a frozen core, in def2-TZVPP, plus MP2's change on going to def2-QZVPP. It isn't extrapolated to a complete basis. Transition metals' outer s and p shells, and the d shells of Ga to Br and In to I, are correlated in these valence bases with no counterpoise correction, which overbinds their saddles and complexes (by up to 26 kJ/mol, or 39%, in a few tests in MP2).", "thermal_terms": "Ideal gases at 1 bar, of rigid rotors with unscaled harmonic vibrations, each in one conformer. The entropy of modes under about 100 cm⁻¹ is damped by Grimme's formula. All the methods share these terms.", "rates": "Transition-state theory from the free reactants over each saddle, with Eckart's tunnelling. That is in series with their meeting, as hard spheres 5 Å across, and with the products' parting, by detailed balance with such a meeting (or for a single product, with its falling apart at kT/h). They're forward rates, in the limit of high pressure, with any complex in a steady state. An error of 10 kJ/mol changes one eightfold at 300 °C. The shared entropies' error can be tenfold too, and isn't in the spread."}, "known_errors": ["Against measurements on small molecules, ωB97M-V missed three of our five marks. Its reaction enthalpies are off by 7 kJ/mol on average (8%) in 27 cases with no transition metal, which passed, and by 20 (24%) in 14 with one, which missed. Its 16 rates of abstraction are off threefold on average, which passed. Its 12 other rates are off twentyfold, and their changes between like cases by 106%, which missed. The worst are its only two of transition metals: Ti(NMe2)4 with NH3 is ten million times too slow, for no known reason, and Fe(CO)4 with H2, which changes spin, 20,000 times too fast. Its 20 activation energies are off by 7 kJ/mol (42%), which missed. In that order CCSD(T), which lacks that Ti case, is off by 6%, 16%, elevenfold, eightfold and 21%. Four more cases have no calculated rate. Nearly all the rates are of silanes and germanes, and none is of Mo, W, Ru, Rh or Ir, nor of an exchange between centres, a silylation, an addition to an oxo or a transfer of O.", "In 47 random cases with a rate, most of them small, a separate search from other random starts gave one over ten times higher in 1 (2%), by 300,000 times, and over ten times lower in 2.", "DFT refines only the potential's lowest saddle for a stage, unless that fails. "], "molecules": {"SiH2I2": {"spin": "singlet", "reacting_bonds": ["Si–H 1.48 Å, order 0.94"], "charges_e": ["Si +0.24"], "dipole_D": 0.84, "symmetry_number": 2}, "SiF4": {"spin": "singlet", "reacting_bonds": ["Si–F 1.57 Å, order 1.20"], "charges_e": ["Si +0.69"], "dipole_D": 0.0, "symmetry_number": 12}, "SiHFI2": {"spin": "singlet", "reacting_bonds": ["Si–F 1.59 Å, order 1.15"], "charges_e": ["Si +0.33"], "dipole_D": 0.94, "symmetry_number": 1}, "SiHF3": {"spin": "singlet", "reacting_bonds": ["Si–H 1.46 Å, order 0.97"], "charges_e": ["Si +0.61"], "dipole_D": 1.33, "symmetry_number": 3}}, "reaction_enthalpy_at_298_K_kJ_mol": {"ωB97M-V": 10.5, "PW6B95-D3(BJ)": 11.4, "PBE0-D3(BJ)": 13.4, "r²SCAN-D4": 13.2, "CCSD(T)": 15.8, "range": "5.3 kJ/mol, 41% of their mean size", "signs": "agree"}, "of_which_zero_point_kJ_mol": 0.6, "reaction_entropy_at_298_K_J_mol_K": 19.4, "ωB97M-V_reaction_free_energy_at_1_bar_kJ_mol": {"100 °C": 3.3, "200 °C": 1.4, "300 °C": -0.4, "400 °C": -2.3}, "paths": [{"whole_spin": "singlet", "tries": 192, "path": "The lowest found. A lower one may exist.", "stages": [{"saddle_between": "the reactants' complex and the products' complex, by descents in DFT", "imaginary_mode_cm-1": "161i", "enthalpy_over_the_free_reactants_at_298_K_kJ_mol": {"ωB97M-V": 171.2, "PW6B95-D3(BJ)": 163.0, "PBE0-D3(BJ)": 163.9, "r²SCAN-D4": 162.1, "CCSD(T)": 184.9, "range": "22.8 kJ/mol, 13% of their mean size", "signs": "agree"}, "of_which_zero_point_kJ_mol": 5.3, "entropy_at_298_K_J_mol_K": -157.0, "parting": ["Si–H 1.69 Å, order 0.43", "Si–F 1.81 Å, order 0.61"], "forming": ["Si–F 1.82 Å, order 0.61", "Si–H 1.61 Å, order 0.53"], "other_bonds_between_the_two": ["Si–Si 2.76 Å, order 0.17"], "charge_on_the_first_reactants_atoms_e": 0.08, "structure_Å": "I 0.00 0.00 0.00; Si 0.15 -1.41 -1.95; H 1.47 -1.07 -2.51; H -1.53 -1.61 -1.83; I 0.30 -3.79 -1.62; F -2.68 -0.10 -4.34; Si -2.33 -1.04 -3.11; F -3.34 -0.43 -2.04; F -2.67 -2.49 -3.63; F -0.59 -0.73 -3.46"}]}], "rates": {"°C": [100, 200, 300, 400], "log10_rate_constant_cm3_per_molecule_and_s": {"ωB97M-V": [-38.7, -33.6, -30.2, -27.9], "PW6B95-D3(BJ)": [-37.6, -32.7, -29.5, -27.2], "PBE0-D3(BJ)": [-37.7, -32.8, -29.6, -27.3], "r²SCAN-D4": [-37.4, -32.6, -29.4, -27.1], "CCSD(T)": [-40.6, -35.1, -31.5, -28.9], "range": [3.2, 2.5, 2.1, 1.8]}, "ωB97M-V_log10_chance_per_collision": [-29.1, -24.0, -20.7, -18.4], "ωB97M-V_limited_at_300_°C_by": "a saddle", "ωB97M-V_tunnelling_factor_at_the_highest_saddle": [1.0, 1.0, 1.0, 1.0]}, "run_times": ["search over shapes, conformers and spins, with the learned potential OrbMol-v2, 4 runs (5 atoms): 10 to 18 s each on 4 vCPUs (AMD EPYC, Intel Xeon).", "ωB97X-D3(BJ) relaxations and vibrations, and single points in four functionals, in PySCF, 2 runs (5 atoms): 61 to 118 s each on 4 vCPUs (AMD EPYC).", "ωB97X-D3(BJ) relaxations and vibrations, and single points in four functionals, in PySCF, 2 runs (5 atoms): 58 to 108 s each on 8 vCPUs (AMD EPYC).", "search for a reaction's path, with the learned potential OrbMol-v2, 2 runs (10 atoms): 268 to 373 s each on 16 vCPUs (AMD EPYC).", "ωB97X-D3(BJ) saddle search and vibrations, and single points in four functionals, in PySCF (10 atoms): 2,709 s on 16 vCPUs (AMD EPYC).", "CCSD(T) in a triple-zeta basis, and MP2 in that and a quadruple-zeta one, in PySCF (10 atoms): 2,839 s on 32 vCPUs (AMD EPYC).", "CCSD(T) in a triple-zeta basis, and MP2 in that and a quadruple-zeta one, in PySCF, 3 runs (5 atoms): 86 to 250 s each on 8 vCPUs (AMD EPYC, Intel Xeon).", "CCSD(T) in a triple-zeta basis, and MP2 in that and a quadruple-zeta one, in PySCF (5 atoms): 62 s on 4 vCPUs (AMD EPYC)."]}